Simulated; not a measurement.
{"material": "R-3c AlF₃(10-14) on Pm-3m ScF₃(110)", "family": "junctions of semiconductors and insulators", "design": {"substrate": "ScF3", "film": "AlF3", "fit": 1}, "method": "One abrupt interface between two stoichiometric slabs in vacuum, at 0 K, with the film strained to the substrate. Indices are on the axes of each space group's standard setting. Each crystal was relaxed beforehand in r²SCAN+rVV10 in VASP. The learned potential PET-MAD ranked its faces and endings, and with D3 chose the arrangement, and but for magnetic metals and some other magnets set the film's thinning and inner displacements and each slab's far face, which DFT holds as they are. r²SCAN+rVV10 in our DFT code (PAW, 480 eV, dipole correction) relaxed up to 6 Å on each side of the interface, and the same atoms of each slab alone, for up to three pairs of endings. The values are those of the pair with the highest work of separation less the cost of its two cuts, which is the potential's less what the bare slabs gain in DFT. Band edges are those of the unstrained bulk crystals in HSE06, plus any spin–orbit shift from r²SCAN in VASP, lined up by the atoms' potentials in each slab's middle, and followed to the interface along any field there.", "check_against_measurements": {"summary": "The valence offsets were compared with published measurements on 103 pairs, whatever face was measured, and the conduction offsets on 40, many of them derived from measured gaps. They were 0.91 and 0.93 eV off (root mean square). Half of the valence offsets were within 0.38 eV, but 19 missed by over 1 eV, and the worst by 3.9 eV. Sorted afterwards, those with a face that is said to be made neutral by a partly filled plane, or with a warning of a field, did no better than predicting no change, and those with a gap of over 6 eV were about 1.2 eV off. The work and the dipole are unchecked. About a fifth of the library was added after this comparison: most of its magnets, ordered alloys and semimetals, every crystal of over 24 atoms, and those with Pr, Nd or a noble gas.", "properties": {"valence offset": {"bar": "missed, with a mean error in a change of 0.92 eV, against a bar of 0.35 and 1.76 for predicting no change", "least_change_taken_as_resolved": "0.95 eV"}, "conduction offset": {"bar": "missed, with a mean error in a change of 0.70 eV, against a bar of 0.35 and 1.42 for predicting no change", "least_change_taken_as_resolved": "0.95 eV"}}}, "known_limit": "Our DFT code often warns that a k-mesh, which is shifted off Γ, lacks the crystal's symmetry. For 107 bulk crystals with that warning, the HSE06 gaps were within 0.1 eV of VASP's. Its effect on the slabs is untested.", "warnings": ["Nothing tests how far the two crystals would react in time, or whether this interface could be grown. Other faces, endings or oxygen contents can give very different values."], "caution": "Some of these results are doubtful; see the notes after them.", "substrate": {"formula": "ScF3", "space_group": "Pm-3m", "lattice_lengths_A": [4.032, 4.032, 4.032], "face": "(110)", "cells_in_the_ending": 1, "outer_planes_before_relaxing": "F, ScF at 1.4 Å, F₂ at 2.9 Å (the cut goes through a plane of F₂, and leaves it partly filled, with F)", "on_the_relaxed_bare_face": "each element's outermost atom lies at a depth of 0.0 Å for F and 1.8 Å for Sc", "hse06_gap_eV": 8.79, "r2scan_rvv10_gap_without_spin_orbit_coupling_eV": 6.98, "spin_orbit_coupling_included": false, "bare_ionisation_energy_eV": 12.95, "bare_electron_affinity_eV": 4.16}, "film": {"formula": "AlF3", "space_group": "R-3c", "lattice_lengths_A": [4.795, 4.795, 12.48], "face": "(10-14)", "cells_in_the_ending": 1, "outer_planes_before_relaxing": "F, F at 0.5 Å, Al₂F₂ at 1.5 Å, F₂ at 2.5 Å (the cut goes through a plane of F₂, and leaves it partly filled, with F)", "on_the_relaxed_bare_face": "each element's outermost atom lies at a depth of 0.0 Å for F and 1.5 Å for Al", "note": "The lattice lengths are the unstrained crystal's, and the bare levels the strained film's.", "hse06_gap_eV": 10.75, "r2scan_rvv10_gap_without_spin_orbit_coupling_eV": 9.22, "spin_orbit_coupling_included": false, "bare_ionisation_energy_eV": 14.45, "bare_electron_affinity_eV": 3.7}, "fit": "2 cells of AlF₃(10-14) on 3 of ScF₃(110), with [20-2-1] along [1-11], in 69.0 Å² and 212 atoms; the film is strained by +3.0% and +0.8% in the plane and −1.1% along its normal", "values": {"valence_offset_eV": -0.56, "conduction_offset_eV": 1.4, "work_of_separation_J_per_m2": 1.47, "shortest_distance_across_A": 1.8, "interface_dipole_eV": 0.94, "alignment": "straddling (type I), with the lower conduction edge in ScF₃ and the higher valence edge in ScF₃"}, "standard_errors": {"valence_offset_eV": 0.13, "conduction_offset_eV": 0.13, "interface_dipole_eV": 0.09}, "definitions": {"valence_offset_eV": "The film's valence edge less the substrate's.", "conduction_offset_eV": "The film's conduction edge less the substrate's.", "work_of_separation_J_per_m2": "The energy to part the interface into two relaxed slabs, with the film still strained.", "shortest_distance_across_A": "The shortest distance between an atom of the substrate and one of the film.", "interface_dipole_eV": "How far joining raises the film's levels against the substrate's, from where a common vacuum level puts them.", "standard_errors": "Rough allowances for tied endings, a field in a slab, charge in r²SCAN's bands or a semimetal's gap on the k-mesh. They aren't statistical, and leave out the method's own error."}, "search": ["the learned potential PET-MAD, with D3's dispersion, relaxed 64 placings of 3 pairs of endings, and has a work of separation of 1.38 J/m² for this one", "ScF₃ ends, before relaxing and in one cell of its face, in F, ScF at 1.4 Å, F₂ at 2.9 Å (the cut goes through a plane of F₂, and leaves it partly filled, with F)", "AlF₃ ends, before relaxing and in one cell of its face, in F, F at 0.5 Å, Al₂F₂ at 1.5 Å, F₂ at 2.5 Å (the cut goes through a plane of F₂, and leaves it partly filled, with F)"], "other_endings": ["in the same DFT with AlF₃ ending in F₂, Al₂F₂ at 1.5 Å, F₂ at 2.5 Å, F₂ at 3.0 Å, which ranks 0.00 J/m² behind: valence offset −0.48 eV, conduction offset +1.48 eV, dipole +0.89 eV and work of separation 1.48 J/m², with a bare ionisation energy of 14.32 eV for AlF₃ and Al–F nearest across (its joined cell's furthest atom, of F, moved 2.22 Å; less sure, for a rearranged joined cell and a rearranged bare slab)", "in the same DFT with AlF₃ ending in F₂, Al₂F₂ at 1.0 Å, F₂ at 2.0 Å, F₂ at 2.5 Å, which ranks 0.00 J/m² behind: valence offset −0.29 eV, conduction offset +1.66 eV, dipole +1.12 eV and work of separation 1.47 J/m², with a bare ionisation energy of 14.37 eV for AlF₃ and Al–F nearest across (its joined cell's furthest atom, of F, moved 2.55 Å; less sure, for a rearranged joined cell and a rearranged bare slab)", "another pair of endings ties with the first, in this ranking or in the potential's alone, so its values could have come first"], "bonding": "shortest distance across 1.80 Å (Al–F, the film's atom first); contacts within 1.17 times their covalent radii and 0.7 Å of both atoms' shortest: Al–F 4.4 per nm² at 1.80–1.82 Å, F–Sc 4.4 per nm² at 2.01–2.15 Å", "structure": {"cell_A": [[4.032, 5.701, 0.0], [-8.063, 5.701, 0.0], [0.0, 0.0, 53.76]], "symbols": "F Sc F F F Sc F F F Sc F F F Sc F F F Sc F F F Sc F F F Sc F F F Sc F F F Sc F F F Sc F F F Sc F F F Sc F F F Sc F F F Sc F F F Sc F F F Sc F F F Sc F F F Sc F F F Sc F F F Sc F F F Sc F F F F Al Al F F F F F F Al Al F F F F F F Al Al F F F F F F Al Al F F F F F F Al Al F F F F F F Al Al F F F F F F Al Al F F F F F F Al Al F F F F F F Al Al F F F F F F Al Al F F F F F F Al Al F F F F F F Al Al F F F F F F Al Al F F F F F F Al Al F F F F F F Al Al F F F F F F Al Al F F F F", "substrate_atoms": 84, "positions_from_the_learned_potential_A": [[-4.03, 6.42, 6.68], [-4.03, 5.71, 8.36], [-2.01, 5.47, 8.39], [-4.03, 9.79, 9.59], [-4.03, 7.08, 9.77], [-4.03, 8.56, 11.15], [-2.01, 8.55, 11.18], [-4.03, 7.13, 12.57], [-4.03, 9.98, 12.57], [-4.03, 5.7, 14.0], [-2.02, 5.7, 14.0], [-4.03, 9.98, 15.42], [-4.03, 7.13, 15.42], [-4.03, 8.55, 16.85], [-2.02, 8.55, 16.85], [-4.03, 7.13, 18.27], [-4.03, 9.98, 18.27], [-4.03, 5.7, 19.7], [-2.02, 5.7, 19.7], [-4.03, 9.98, 21.12], [-4.03, 7.13, 21.12], [-4.03, 8.55, 22.5], [-2.02, 8.6, 22.52], [-3.95, 7.22, 24.0], [-4.17, 9.98, 23.89], [-3.99, 5.8, 25.35], [-2.02, 5.49, 25.2], [-3.46, 7.38, 26.8], [-0.0, 0.72, 6.68], [0.01, 0.01, 8.36], [-6.04, 5.47, 8.39], [-0.0, 4.08, 9.59], [0.0, 1.38, 9.77], [0.0, 2.85, 11.15], [-6.04, 8.55, 11.18], [0.0, 1.43, 12.57], [0.0, 4.28, 12.57], [0.0, 0.0, 14.0], [-6.05, 5.7, 14.0], [0.0, 4.28, 15.42], [-0.0, 1.43, 15.42], [-0.0, 2.85, 16.85], [2.02, 2.85, 16.85], [-0.0, 1.43, 18.27], [-0.0, 4.28, 18.27], [0.0, 0.0, 19.7], [-6.05, 5.7, 19.7], [0.0, 4.28, 21.12], [-0.0, 1.43, 21.12], [0.01, 2.82, 22.55], [-6.05, 8.47, 22.49], [-0.04, 1.47, 24.06], [0.17, 4.22, 24.0], [-4.05, 11.3, 25.34], [-6.07, 5.75, 24.94], [-4.86, 5.16, 27.03], [-0.0, 6.42, 6.68], [0.01, 5.71, 8.36], [2.02, 5.47, 8.39], [-4.03, 4.08, 9.59], [0.0, 7.08, 9.77], [-4.03, 2.85, 11.15], [-2.01, 2.85, 11.18], [0.0, 7.13, 12.57], [-4.03, 4.28, 12.57], [-0.0, 5.7, 14.0], [2.02, 5.7, 14.0], [-4.03, 4.28, 15.42], [-0.0, 7.13, 15.42], [-4.03, 2.85, 16.85], [-2.02, 2.85, 16.85], [-0.0, 7.13, 18.27], [-4.03, 4.28, 18.27], [-0.0, 5.7, 19.7], [2.02, 5.7, 19.7], [-4.03, 4.28, 21.12], [-0.0, 7.13, 21.12], [-4.03, 2.88, 22.55], [-2.01, 2.88, 22.57], [-0.08, 7.16, 23.97], [-4.05, 4.27, 24.04], [0.02, 5.7, 25.3], [2.04, 5.98, 25.33], [0.55, 4.67, 27.03], [2.89, 4.87, 47.08], [0.04, 2.64, 47.01], [2.47, 5.02, 45.5], [0.42, 2.19, 45.48], [-0.92, 1.0, 45.36], [1.82, 3.34, 45.35], [-6.6, 6.71, 44.63], [1.01, 5.59, 44.63], [-4.55, 10.35, 44.11], [-0.27, 3.04, 44.09], [-1.67, 3.51, 43.09], [0.38, 6.34, 43.09], [-5.04, 8.05, 43.05], [-2.29, 1.82, 43.06], [1.37, 5.19, 42.12], [-7.12, 6.91, 42.12], [-0.69, 3.12, 41.61], [-4.34, 9.98, 41.62], [2.31, 4.82, 40.62], [0.29, 1.97, 40.62], [-1.08, 0.81, 40.61], [1.67, 3.14, 40.62], [-6.79, 6.51, 39.63], [0.89, 5.36, 39.63], [-4.8, 10.13, 39.14], [-0.38, 2.74, 39.14], [-1.8, 3.28, 38.15], [0.21, 6.13, 38.15], [-5.2, 7.82, 38.14], [1.59, 7.3, 38.15], [1.19, 4.97, 37.16], [-7.26, 6.66, 37.16], [-0.86, 2.88, 36.67], [-4.5, 9.75, 36.67], [2.14, 4.59, 35.68], [0.13, 1.74, 35.68], [2.78, 6.27, 35.68], [1.5, 2.9, 35.68], [-6.96, 6.28, 34.69], [0.72, 5.12, 34.69], [-4.97, 9.89, 34.21], [-0.55, 2.51, 34.2], [-1.97, 3.04, 33.22], [0.04, 5.89, 33.22], [-5.36, 7.58, 33.21], [1.42, 7.06, 33.22], [1.04, 4.78, 32.17], [-7.39, 6.43, 32.19], [-1.01, 2.66, 31.72], [-4.65, 9.54, 31.74], [2.05, 4.36, 30.68], [0.01, 1.53, 30.71], [2.68, 6.05, 30.69], [1.38, 2.69, 30.75], [-7.12, 6.11, 29.68], [0.66, 4.86, 29.67], [-5.04, 9.65, 29.21], [-0.63, 2.37, 29.21], [-2.06, 2.9, 28.33], [-4.08, 8.58, 28.01], [-5.5, 7.44, 28.15], [1.4, 6.88, 28.39], [-7.4, 6.23, 27.15], [-4.57, 9.65, 26.63], [-1.14, 7.72, 47.08], [-3.99, 5.49, 47.01], [-1.57, 7.87, 45.5], [-3.61, 5.04, 45.48], [-4.95, 3.85, 45.36], [-2.21, 6.19, 45.35], [-2.57, 3.86, 44.63], [-3.02, 8.44, 44.63], [-0.52, 7.5, 44.11], [-4.3, 5.89, 44.09], [-5.7, 6.37, 43.09], [-3.65, 9.19, 43.09], [-1.01, 5.2, 43.05], [-6.32, 4.67, 43.06], [-2.66, 8.04, 42.12], [-3.08, 4.06, 42.12], [-4.73, 5.97, 41.61], [-0.31, 7.13, 41.62], [-1.72, 7.67, 40.62], [-3.74, 4.82, 40.62], [-5.11, 3.66, 40.61], [-2.36, 5.99, 40.62], [-2.76, 3.66, 39.63], [-3.14, 8.21, 39.63], [-0.77, 7.28, 39.14], [-4.42, 5.59, 39.14], [-5.84, 6.13, 38.15], [-3.82, 8.98, 38.15], [-1.17, 4.97, 38.14], [-2.45, 10.15, 38.15], [-2.84, 7.82, 37.16], [-3.23, 3.81, 37.16], [-4.89, 5.74, 36.67], [-0.47, 6.9, 36.67], [-1.89, 7.44, 35.68], [-3.9, 4.59, 35.68], [-1.25, 9.12, 35.68], [-2.53, 5.75, 35.68], [-2.93, 3.43, 34.69], [-3.31, 7.97, 34.69], [-0.94, 7.04, 34.21], [-4.58, 5.36, 34.2], [-6.0, 5.89, 33.22], [-3.99, 8.74, 33.22], [-1.33, 4.73, 33.21], [-2.61, 9.91, 33.22], [-3.06, 7.62, 32.15], [-3.35, 3.57, 32.18], [-5.02, 5.52, 31.79], [-0.68, 6.71, 31.78], [-2.06, 7.25, 30.7], [-4.08, 4.4, 30.76], [-1.43, 8.94, 30.77], [-2.69, 5.55, 30.75], [-3.21, 3.29, 29.62], [-3.35, 7.71, 29.51], [-0.96, 6.88, 29.36], [-4.78, 5.28, 29.4], [-6.08, 5.71, 28.25], [-0.06, 5.77, 28.3], [-1.5, 4.63, 28.41], [-2.66, 9.7, 28.22], [-2.34, 3.03, 26.69], [-0.6, 6.77, 26.91]], "relaxed_positions_A": [[-4.03, 6.42, 6.68], [-4.03, 5.71, 8.36], [-2.01, 5.47, 8.39], [-4.03, 9.79, 9.59], [-4.03, 7.08, 9.77], [-4.03, 8.56, 11.15], [-2.01, 8.55, 11.18], [-4.03, 7.13, 12.57], [-4.03, 9.98, 12.57], [-4.03, 5.7, 14.0], [-2.02, 5.7, 14.0], [-4.03, 9.98, 15.42], [-4.03, 7.13, 15.42], [-4.03, 8.55, 16.85], [-2.02, 8.55, 16.85], [-4.03, 7.13, 18.27], [-4.03, 9.98, 18.27], [-4.03, 5.7, 19.7], [-2.02, 5.7, 19.7], [-4.03, 9.98, 21.12], [-4.03, 7.13, 21.12], [-4.04, 8.55, 22.51], [-2.02, 8.6, 22.51], [-3.94, 7.22, 23.99], [-4.13, 9.99, 23.89], [-4.0, 5.82, 25.36], [-2.02, 5.48, 25.19], [-3.46, 7.37, 26.79], [-0.0, 0.72, 6.68], [0.01, 0.01, 8.36], [-6.04, 5.47, 8.39], [-0.0, 4.08, 9.59], [0.0, 1.38, 9.77], [0.0, 2.85, 11.15], [-6.04, 8.55, 11.18], [0.0, 1.43, 12.57], [0.0, 4.28, 12.57], [0.0, 0.0, 14.0], [-6.05, 5.7, 14.0], [0.0, 4.28, 15.42], [0.0, 1.43, 15.42], [0.0, 2.85, 16.85], [2.02, 2.85, 16.85], [0.0, 1.43, 18.27], [0.0, 4.28, 18.27], [0.0, 0.0, 19.7], [-6.05, 5.7, 19.7], [0.0, 4.28, 21.12], [0.0, 1.43, 21.12], [-0.0, 2.82, 22.56], [-6.05, 8.48, 22.5], [-0.06, 1.46, 24.04], [0.15, 4.22, 23.99], [-4.04, 11.3, 25.35], [-6.07, 5.79, 24.93], [-4.89, 5.13, 27.0], [-0.0, 6.42, 6.68], [0.01, 5.71, 8.36], [2.02, 5.47, 8.39], [-4.03, 4.08, 9.59], [0.0, 7.08, 9.77], [-4.03, 2.85, 11.15], [-2.01, 2.85, 11.18], [0.0, 7.13, 12.57], [-4.03, 4.28, 12.57], [0.0, 5.7, 14.0], [2.02, 5.7, 14.0], [-4.03, 4.28, 15.42], [0.0, 7.13, 15.42], [-4.03, 2.85, 16.85], [-2.02, 2.85, 16.85], [0.0, 7.13, 18.27], [-4.03, 4.28, 18.27], [0.0, 5.7, 19.7], [2.02, 5.7, 19.7], [-4.03, 4.28, 21.12], [0.0, 7.13, 21.12], [-4.04, 2.89, 22.56], [-2.02, 2.88, 22.55], [-0.07, 7.15, 23.97], [-4.06, 4.28, 24.03], [0.01, 5.7, 25.31], [2.04, 5.95, 25.3], [0.56, 4.67, 27.02], [2.89, 4.86, 47.05], [0.04, 2.64, 46.98], [2.47, 5.01, 45.46], [0.42, 2.19, 45.45], [-0.91, 0.99, 45.33], [1.82, 3.33, 45.32], [-6.6, 6.71, 44.6], [1.01, 5.58, 44.6], [-4.55, 10.34, 44.08], [-0.27, 3.04, 44.06], [-1.67, 3.51, 43.06], [0.38, 6.33, 43.06], [-5.04, 8.05, 43.02], [-2.29, 1.82, 43.03], [1.37, 5.19, 42.09], [-7.11, 6.91, 42.09], [-0.69, 3.11, 41.58], [-4.34, 9.97, 41.59], [2.31, 4.82, 40.59], [0.3, 1.97, 40.59], [-1.08, 0.8, 40.58], [1.67, 3.13, 40.59], [-6.79, 6.51, 39.6], [0.89, 5.35, 39.6], [-4.8, 10.12, 39.11], [-0.38, 2.74, 39.11], [-1.8, 3.27, 38.12], [0.21, 6.12, 38.12], [-5.2, 7.81, 38.11], [1.59, 7.29, 38.12], [1.19, 4.97, 37.13], [-7.26, 6.66, 37.13], [-0.85, 2.88, 36.64], [-4.5, 9.75, 36.64], [2.14, 4.58, 35.65], [0.13, 1.73, 35.65], [2.78, 6.27, 35.65], [1.5, 2.9, 35.65], [-6.96, 6.27, 34.66], [0.72, 5.12, 34.66], [-4.97, 9.89, 34.17], [-0.55, 2.5, 34.17], [-1.97, 3.04, 33.19], [0.05, 5.89, 33.18], [-5.36, 7.58, 33.18], [1.42, 7.06, 33.19], [1.04, 4.78, 32.14], [-7.39, 6.44, 32.17], [-1.0, 2.65, 31.69], [-4.66, 9.54, 31.7], [2.05, 4.36, 30.66], [0.01, 1.52, 30.69], [2.69, 6.05, 30.65], [1.38, 2.68, 30.73], [-7.11, 6.11, 29.66], [0.65, 4.85, 29.65], [-5.05, 9.64, 29.18], [-0.62, 2.35, 29.18], [-2.06, 2.88, 28.31], [-4.09, 8.57, 28.0], [-5.5, 7.43, 28.12], [1.39, 6.86, 28.35], [-7.4, 6.22, 27.14], [-4.56, 9.63, 26.6], [-1.14, 7.71, 47.05], [-3.99, 5.49, 46.98], [-1.56, 7.86, 45.46], [-3.61, 5.04, 45.45], [-4.95, 3.84, 45.33], [-2.21, 6.19, 45.32], [-2.56, 3.86, 44.6], [-3.02, 8.43, 44.6], [-0.52, 7.49, 44.08], [-4.3, 5.89, 44.06], [-5.7, 6.36, 43.06], [-3.65, 9.18, 43.06], [-1.01, 5.19, 43.02], [-6.32, 4.67, 43.03], [-2.66, 8.04, 42.09], [-3.08, 4.06, 42.09], [-4.72, 5.96, 41.58], [-0.31, 7.12, 41.59], [-1.72, 7.67, 40.59], [-3.74, 4.82, 40.59], [-5.11, 3.65, 40.58], [-2.36, 5.98, 40.59], [-2.76, 3.66, 39.6], [-3.14, 8.2, 39.6], [-0.77, 7.27, 39.11], [-4.41, 5.59, 39.11], [-5.84, 6.13, 38.12], [-3.82, 8.98, 38.12], [-1.16, 4.96, 38.11], [-2.44, 10.14, 38.12], [-2.84, 7.82, 37.13], [-3.22, 3.81, 37.13], [-4.89, 5.73, 36.64], [-0.47, 6.9, 36.64], [-1.89, 7.43, 35.65], [-3.9, 4.58, 35.65], [-1.25, 9.12, 35.65], [-2.53, 5.75, 35.65], [-2.93, 3.42, 34.66], [-3.31, 7.97, 34.66], [-0.94, 7.04, 34.17], [-4.58, 5.35, 34.17], [-6.0, 5.89, 33.19], [-3.99, 8.74, 33.18], [-1.33, 4.73, 33.18], [-2.61, 9.91, 33.19], [-3.06, 7.61, 32.13], [-3.36, 3.56, 32.15], [-5.01, 5.52, 31.76], [-0.68, 6.7, 31.74], [-2.07, 7.24, 30.68], [-4.08, 4.39, 30.73], [-1.42, 8.93, 30.73], [-2.69, 5.54, 30.73], [-3.2, 3.28, 29.58], [-3.36, 7.71, 29.49], [-0.98, 6.88, 29.32], [-4.77, 5.26, 29.36], [-6.08, 5.7, 28.24], [-0.07, 5.76, 28.3], [-1.5, 4.62, 28.37], [-2.67, 9.69, 28.2], [-2.27, 2.97, 26.66], [-0.61, 6.77, 26.9]], "largest_force_eV_per_A": 0.132}, "notes_on_the_results": {"warnings": ["ScF₃'s bare levels, and so the dipole, are those of its partly filled plane, and may be far from a real surface's. So may the line-up, where the crystals hardly bond.", "AlF₃'s bare levels, and so the dipole, are those of its partly filled plane, and may be far from a real surface's. So may the line-up, where the crystals hardly bond.", "The joined cell has rearranged, moving an atom of F in ScF₃ by 3.7 Å and an atom of F in AlF₃ by 1.5 Å, and another search could end elsewhere.", "Alone, the slab of ScF₃ has rearranged, moving an atom of F by 1.5 Å. Its bare levels are that slab's, and the work is measured against it.", "Alone, the slab of AlF₃ has rearranged, moving an atom of F by 1.7 Å. Its bare levels are that slab's, and the work is measured against it."]}, "run_times": ["structure search with the learned potential PET-MAD and D3 (212 atoms): 1,116 s on 16 vCPUs (Intel Xeon).", "r²SCAN+rVV10 potentials and edges of a bulk crystal in our DFT code, 2 runs (4 to 8 atoms): 6 to 9 s each on 16 vCPUs (AMD EPYC).", "HSE06 band edges of a bulk crystal in our DFT code, 2 runs (4 to 8 atoms): 5 to 10 s each on 16 vCPUs (AMD EPYC, Intel Xeon).", "r²SCAN+rVV10 relaxation of a slab in our DFT code, 7 runs (84 to 212 atoms): 60 to 526 s each on 16 vCPUs (AMD EPYC).", "r²SCAN+rVV10 single point of a slab in our DFT code, 7 runs (84 to 212 atoms): 40 to 197 s each on 16 vCPUs (AMD EPYC, Intel Xeon)."]}